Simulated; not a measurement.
{"material": "amorphous Sb₂₄Ge₂₁Si₈Se₄₇", "family": "chalcogenide glasses", "design": {"Ge": 21, "As": 0, "Sb": 24, "Si": 8, "Ga": 0, "chalcogens": {"Se": 100}}, "nominal_atomic_percent": {"Sb": 24, "Ge": 21, "Si": 8, "Se": 47.0}, "method": "One small cell of this glass, which a learned potential quenched from the melt. r²SCAN-D3 in the DFT code relaxed the atoms without spin, in a cell whose volume the potential had set, and HSE06 was run on the result. A gap lies between a cell's highest filled and lowest empty levels at Γ. The gap without tail states leaves about four orbitals per hundred atoms out of each band. The formation energy is from the elements' crystals, with no correction. The quench is many orders of magnitude faster than any real melt's, and the glass has no hydrogen or pores, so a deposited film may be denser or lighter. This composition may crystallise or unmix when it is really melted. In tests r²SCAN-D3 lowered the potential's resting cells by 20 to 75 meV/atom, so the potential's structures are approximate.", "check_against_measurements": "None of these values has been checked against measurements.", "atoms_in_the_cell": {"Ge": 17, "Sb": 20, "Se": 38, "Si": 6}, "shows_crystalline_order": false, "formation_energy_ev_per_atom": -0.145, "r2scan_gap_ev": 0.953, "r2scan_gap_without_tail_states_ev": 1.401, "hse06_gap_ev": 1.252, "hse06_gap_without_tail_states_ev": 1.734, "relaxation": {"converged": true, "steps": 15, "energy_change_ev": -2.552, "largest_force_left_ev_per_angstrom": 0.055}, "structure_from_the_learned_potential": {"cubic_cell_side_angstrom": 13.427, "positions_angstrom": {"Ge": [[3.78, 4.252, 9.151], [6.499, 7.018, 9.233], [9.748, 8.974, 5.986], [13.307, 10.038, 6.017], [3.359, 0.879, 8.027], [3.705, 6.895, 12.125], [13.144, 0.016, 8.502], [4.383, 5.305, 1.943], [7.57, 3.722, 1.445], [2.086, 5.421, 2.782], [10.519, 10.157, 8.099], [0.54, 6.36, 1.14], [5.965, 5.338, 3.866], [10.005, 11.133, 10.522], [9.346, 1.185, 7.81], [10.971, 11.928, 3.569], [8.816, 5.963, 1.511]], "Sb": [[9.11, 6.367, 6.588], [3.961, 10.308, 7.955], [12.849, 12.742, 0.235], [5.175, 3.436, 0.163], [10.668, 8.087, 12.179], [0.036, 8.944, 11.917], [6.612, 8.776, 1.226], [5.457, 5.073, 11.128], [6.496, 9.207, 10.823], [4.038, 12.023, 5.558], [11.642, 3.772, 8.896], [12.152, 8.112, 8.882], [11.939, 5.935, 6.94], [3.27, 13.208, 2.172], [1.015, 6.082, 11.944], [7.712, 1.219, 11.462], [13.259, 8.951, 1.411], [0.643, 12.851, 3.358], [11.506, 5.296, 12.168], [1.029, 2.709, 0.212]], "Se": [[10.686, 8.471, 1.322], [9.38, 2.259, 0.779], [11.835, 1.792, 7.188], [12.41, 11.516, 11.243], [3.346, 12.276, 9.727], [7.312, 3.38, 3.8], [1.985, 7.027, 4.614], [6.562, 10.886, 8.651], [9.84, 0.22, 10.203], [2.43, 0.513, 13.248], [6.469, 13.157, 5.783], [9.101, 3.448, 8.784], [11.976, 5.013, 1.261], [5.626, 7.556, 6.974], [7.467, 7.22, 3.295], [6.398, 12.445, 12.082], [6.246, 1.201, 9.246], [7.642, 6.999, 13.016], [1.432, 0.056, 6.722], [5.278, 10.355, 3.908], [8.845, 10.463, 4.069], [1.553, 10.479, 4.387], [4.182, 7.607, 1.064], [11.862, 8.557, 4.83], [8.912, 7.137, 9.06], [6.964, 13.11, 2.06], [2.31, 6.027, 8.38], [1.416, 3.548, 5.942], [12.41, 1.612, 12.544], [0.001, 2.206, 2.721], [2.387, 2.424, 9.704], [5.387, 3.714, 7.351], [9.975, 0.679, 4.127], [0.945, 9.182, 7.935], [3.898, 8.997, 10.984], [3.737, 2.107, 3.373], [11.848, 11.832, 6.831], [10.255, 12.115, 1.03]], "Si": [[5.631, 12.575, 9.96], [2.617, 5.498, 6.162], [4.954, 5.529, 6.079], [6.973, 11.862, 4.004], [1.786, 3.243, 3.703], [9.126, 0.407, 2.067]]}}, "structure_relaxed_by_dft": {"cubic_cell_side_angstrom": 13.427, "positions_angstrom": {"Ge": [[3.972, 4.381, 9.263], [6.301, 7.024, 9.104], [9.669, 8.946, 6.043], [13.231, 10.115, 5.922], [3.349, 1.15, 7.789], [3.901, 6.948, 12.165], [13.011, 0.026, 8.385], [4.31, 5.302, 2.013], [7.315, 3.671, 1.175], [2.04, 5.441, 2.925], [10.323, 10.216, 8.144], [0.694, 6.498, 1.068], [5.968, 5.287, 3.831], [10.06, 11.187, 10.718], [9.511, 1.186, 7.799], [10.861, 11.808, 3.558], [9.036, 5.557, 0.995]], "Sb": [[9.07, 6.335, 6.58], [3.862, 10.284, 7.983], [13.217, 12.74, 0.482], [4.756, 3.443, 0.173], [10.869, 8.029, 12.014], [0.195, 8.799, 11.795], [6.745, 8.624, 1.477], [5.662, 5.095, 11.289], [6.538, 9.205, 10.733], [3.885, 11.933, 5.517], [11.674, 3.783, 9.059], [12.047, 8.181, 8.837], [11.907, 5.911, 7.031], [3.03, 13.277, 2.514], [1.472, 5.853, 12.063], [7.914, 1.46, 11.009], [13.362, 9.082, 1.296], [0.287, 13.166, 3.449], [10.843, 5.175, 12.253], [0.896, 2.998, 0.496]], "Se": [[10.875, 8.545, 1.185], [8.912, 1.934, 0.55], [11.877, 1.98, 7.102], [12.492, 11.212, 10.882], [3.475, 12.447, 9.559], [7.21, 3.3, 3.578], [1.878, 7.071, 4.7], [6.459, 10.772, 8.571], [10.159, 0.311, 10.242], [2.287, 0.476, 0.091], [6.504, 12.859, 5.83], [9.088, 3.465, 8.816], [12.265, 4.929, 1.063], [5.831, 7.773, 6.725], [7.54, 7.053, 3.351], [6.616, 12.673, 11.87], [6.426, 1.168, 8.839], [7.814, 7.214, 12.986], [1.416, 0.021, 6.77], [5.048, 10.096, 3.975], [8.753, 10.219, 4.0], [1.443, 10.584, 4.346], [4.263, 7.576, 1.129], [11.769, 8.568, 4.856], [8.761, 7.023, 9.038], [6.792, 12.665, 2.076], [2.515, 6.216, 8.495], [1.662, 3.617, 6.228], [12.386, 1.612, 12.984], [13.318, 2.402, 3.088], [2.539, 2.522, 9.679], [5.639, 4.012, 7.479], [9.805, 0.599, 4.007], [0.837, 9.148, 7.799], [3.965, 9.184, 11.325], [3.713, 2.141, 3.531], [11.677, 11.814, 6.792], [10.272, 12.048, 1.044]], "Si": [[5.759, 12.678, 9.799], [2.732, 5.657, 6.26], [5.058, 5.7, 6.075], [6.827, 11.518, 4.091], [1.792, 3.284, 3.98], [8.899, 0.175, 1.997]]}}, "run_times": ["a learned potential's quench at 0.5 K/ps in LAMMPS, 4 melts to a run, 4 runs (400 atoms): 4,452 to 5,730 s each on 4 vCPUs (AMD EPYC, Intel Xeon).", "a learned potential's quench of 6 small cells in LAMMPS (81 atoms): 245 s on 4 vCPUs (AMD EPYC).", "r²SCAN-D3 relaxation, 6 runs (78 to 83 atoms): 204 to 370 s each on 16 vCPUs (AMD EPYC, Intel Xeon).", "r²SCAN-D3 single point, 6 runs (78 to 83 atoms): 9 to 61 s each on 16 vCPUs (AMD EPYC, Intel Xeon).", "HSE06 single point, 6 runs (78 to 83 atoms): 27 to 50 s each on 16 vCPUs (AMD EPYC, Intel Xeon)."]}